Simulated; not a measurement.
{"subject": "Diffusion of Ti in place of Si, with one Si vacancy, along the (112)[1-10] symmetric tilt boundary of WSi2 (C11b)", "series": ["Vacancies, alone or with a guest, diffusing along the (112)[1-10] symmetric tilt boundary of WSi2 (C11b), in which the moving element changes", "Diffusion of Ti in place of Si, with one Si vacancy, along grain boundaries of WSi2 (C11b), in which the boundary changes"], "method": "Plane-wave PAW r²SCAN in our DFT code, at a cutoff of 360 eV, with no spin–orbit coupling, zero-point energy, tunnelling or entropy. The periodic cell has 168 sites and one defect, 9.1 Å from its images. Its size is fixed, as are the atoms at its second boundary, 14.1 Å away. The perfect crystal's cell has 81 sites, and meshes that are about as dense. A learned potential proposed the defect's forms and the hops between them, some of several atoms at once, within about 4.5 Å of the boundary. An optimiser of ours then relaxed on r²SCAN's forces the forms that might be lowest, and the forms and saddles of the lowest routes, aiming at 0.03 eV/Å, on 5 k-points and with a Gaussian smearing of 0.25 eV. Those runs had no spin. It passed by those of the host's hops that the potential, corrected by the case's DFT results, put about 0.3 eV or more under their route's top. Hops in which atoms pass from site to site in a ring round the cell, or that take an antisite about half its width from the rest of the defect, were left out. Each relaxed hop was traced from end to end, in steps that move no atom by more than about 1 Å, so a short one may have no points but its ends and its top. No frequencies were calculated. Each energy is a single point on 24 k-points, with a search for lower electronic states, extrapolated from a smearing of 0.15 eV. There the program solves a few k-points and interpolates to the rest, and the search's trials take a coarser mesh. The other methods are such single points on r²SCAN's deciding structures, on 24 k-points, scaled to their own volume of WSi2: PBEsol (330 eV, lengths × 0.9988) and RPBE (330 eV, lengths × 1.011). Lengths, charges and moments are r²SCAN's. A route is a chain of hops that carries Ti on without end, at least partly along the named direction, and its migration barrier is its highest point over that defect's lowest form. A guest and its vacancy or extra atom travel together, within about half the cell's width, so routes on which they part are left out. Of the host's atoms only Si was sent from site to site, so forms and routes with antisites weren't sought, though any that turned up count. They could raise or lower the barrier. Each migration barrier counts from the lowest state in its own cell, so where the boundary binds the mover it can have a higher one than the crystal and still carry more.", "known_errors": "In random cases without a gap, a second search, twice as hard and on another potential, changed the easiest direction's value by 0.03 eV on average (2% of the mean value), and by over 0.1 eV in 4 of 32, and the other direction's by 0.02 eV on average (1% of the mean value), and by over 0.1 eV in 3 of 32. In tests, mostly of metals' grain boundaries, a new search in a cell of about twice the area changed the easiest direction's value by 0.15 eV on average (8% of the mean value), and by over 0.1 eV in 7 of 12, and the other direction's by 0.13 eV on average (6% of the mean value), and by over 0.1 eV in 3 of 11. One ordered boundary or interface at 0 K isn't a real one, which is more disordered and has many routes. In MoSi2 and WSi2 a defect's energy can converge slowly with the cell's size. So a weak binding's sign may differ at a lower coverage. For Si sites at this twin the two cells' errors mostly cancel, so the perfect crystal's usual cell is kept. ", "lab_check": "Too few measurements could be compared to pass or fail our migration barriers in conducting compounds. The mean error of r²SCAN was 1.56 eV for 3 loosely measured activation energies of guests in films of TiN (205% of their size, with all of ours too high). Such measurements disagree widely, and a film may have open gaps between its grains.", "clean_boundary": {"method": "r²SCAN", "crystal": "C11b", "disorientation_deg": 60.27, "energy_J_m2": 1.663, "excess_volume_A": 0.39, "work_of_separation_J_m2": 3.43, "roomiest_hole_radius_A": 2.3, "roomiest_hole_radius_in_the_bulk_A": 1.74, "repeat_in_coincidence_cells": 1, "found_by": "A search of 8,055 trials on interatomic potentials, ranked by the learned PET-MAD, varied the grains' slide, the boundary's number of atoms and its repeat, at the crystal's composition. r²SCAN relaxed the lowest candidates, and this is the lowest of those that ended soundly, or the simplest that ties with it. Another form lies within 3% of its energy."}, "in_the_perfect_crystal": [{"defect": "Ti in place of Si, with one Si vacancy", "searched": {"PET-MAD": {"starts": 42, "forms": 11, "paths": 26}, "r²SCAN": {"forms": 2, "paths": 2}}, "forms": [{"form": "A", "Ti": {"neighbours_A": {"W": [2.48, 2.56, 2.84, 2.84], "Si": [2.58, 2.58, 2.72, 2.72, 2.85, 3.0]}, "next_atom_beyond_those_A": 3.3, "Voronoi_volume_A3": 16.2, "from_the_nearest_Si_site_A": 0.69, "Bader_charge_e": 1.31}, "emptiest_Si_site_before_it_was_emptied": {"neighbours_A": {"Si": [2.58, 2.63, 2.63, 2.63, 2.63, 3.21, 3.21, 3.21, 3.21], "W": [2.61, 2.61, 2.61, 2.61, 2.61]}, "next_atom_beyond_those_A": 4.12, "Voronoi_volume_A3": 13.4}, "nearest_atom_to_that_site_now_A": 1.94, "Ti_to_that_A": 1.94, "over_the_lowest_form_eV": {"r²SCAN": 0.0}}, {"form": "B", "Ti": {"neighbours_A": {"Si": [2.6, 2.61, 2.61, 2.66, 2.66, 3.18, 3.18, 3.28], "W": [2.63, 2.66, 2.66, 2.68, 2.68]}, "next_atom_beyond_those_A": 4.04, "Voronoi_volume_A3": 14.0, "from_the_nearest_Si_site_A": 0.04, "Bader_charge_e": 1.29}, "emptiest_Si_site_before_it_was_emptied": {"neighbours_A": {"Si": [2.58, 2.63, 2.63, 2.63, 2.63, 3.21, 3.21, 3.21, 3.21], "W": [2.61, 2.61, 2.61, 2.61, 2.61]}, "next_atom_beyond_those_A": 4.12, "Voronoi_volume_A3": 13.4}, "nearest_atom_to_that_site_now_A": 2.46, "Ti_to_that_A": 3.18, "over_the_lowest_form_eV": {"r²SCAN": 0.89}}], "main_hops": [{"hop": 1, "between_forms": ["A", "A"], "atoms_that_move_A": [["Ti", 1.27]], "Ti_at_the_top": {"neighbours_A": {"W": [2.47, 2.47], "Si": [2.6, 2.6, 2.6, 2.6]}, "next_atom_beyond_those_A": 3.19, "Voronoi_volume_A3": 16.7, "Bader_charge_e": 1.31}, "top_over_its_two_ends_eV": {"r²SCAN": [0.18, 0.18]}, "top_over_the_lowest_form_eV": {"r²SCAN": 0.18}}, {"hop": 2, "between_forms": ["A", "B"], "atoms_that_move_A": [["Si", 2.36]], "Si_at_the_top": {"neighbours_A": {"W": [2.37, 2.44, 2.84], "Si": [2.43, 2.5, 2.82], "Ti": [2.67]}, "next_atom_beyond_those_A": 3.15, "Voronoi_volume_A3": 16.3, "Bader_charge_e": -0.04}, "top_over_its_two_ends_eV": {"r²SCAN": [1.25, 0.36]}, "top_over_the_lowest_form_eV": {"r²SCAN": 1.25}}], "lowest_route_in_any_direction": {"hops_in_a_repeat": 10, "repeat_A": 4.54, "highest_hop": 2, "migration_barrier_eV": {"r²SCAN": 1.25, "PBEsol": 1.24, "RPBE": 1.17}}}], "at_the_boundary": [{"defect": "Ti in place of Si, with one Si vacancy", "searched": {"PET-MAD": {"starts": 96, "forms": 87, "paths": 142}, "r²SCAN": {"forms": 22, "paths": 20, "further_tops_looked_at": 9}}, "forms": [{"form": "A", "Ti": {"height_A": 0.0, "neighbours_A": {"Si": [2.7, 2.7, 2.7, 2.7, 3.05], "W": [2.8, 2.8, 2.89, 2.89]}, "next_atom_beyond_those_A": 3.37, "Voronoi_volume_A3": 18.0, "from_the_nearest_Si_site_A": 1.2, "Bader_charge_e": 1.37}, "emptiest_Si_site_before_it_was_emptied": {"height_A": 1.12, "neighbours_A": {"Si": [2.24, 2.44, 2.61, 2.61, 3.0, 3.0], "W": [2.46, 2.56, 2.73, 2.73]}, "next_atom_beyond_those_A": 3.58, "Voronoi_volume_A3": 14.0}, "nearest_atom_to_that_site_now_A": 1.31, "Ti_to_that_A": 5.06, "host_atoms_well_off_their_sites": 2, "over_the_lowest_form_eV": {"r²SCAN": 0.0}}, {"form": "B", "Ti": {"height_A": 0.01, "neighbours_A": {"Si": [2.57, 2.68, 2.68, 2.69, 2.69], "W": [2.7, 2.71, 2.99, 2.99]}, "next_atom_beyond_those_A": 3.37, "Voronoi_volume_A3": 17.1, "from_the_nearest_Si_site_A": 1.31, "Bader_charge_e": 1.35}, "emptiest_Si_site_before_it_was_emptied": {"height_A": 1.12, "neighbours_A": {"Si": [2.24, 2.44, 2.61, 2.61, 3.0, 3.0], "W": [2.46, 2.56, 2.73, 2.73]}, "next_atom_beyond_those_A": 3.58, "Voronoi_volume_A3": 14.0}, "nearest_atom_to_that_site_now_A": 1.63, "Ti_to_that_A": 3.96, "host_atoms_well_off_their_sites": 1, "over_the_lowest_form_eV": {"r²SCAN": 0.52}}, {"form": "C", "Ti": {"height_A": 0.01, "neighbours_A": {"Si": [2.52, 2.67, 2.67, 2.71, 2.71], "W": [2.63, 2.65]}, "next_atom_beyond_those_A": 3.07, "Voronoi_volume_A3": 16.7, "from_the_nearest_Si_site_A": 1.44}, "emptiest_Si_site_before_it_was_emptied": {"height_A": 1.12, "neighbours_A": {"Si": [2.24, 2.44, 2.61, 2.61, 3.0, 3.0], "W": [2.46, 2.56, 2.73, 2.73]}, "next_atom_beyond_those_A": 3.58, "Voronoi_volume_A3": 14.0}, "nearest_atom_to_that_site_now_A": 1.8, "Ti_to_that_A": 4.76, "host_atoms_well_off_their_sites": 1, "over_the_lowest_form_eV": {"r²SCAN": 0.94}}, {"form": "D", "Ti": {"height_A": 1.35, "neighbours_A": {"W": [2.52, 2.63, 2.8, 2.87], "Si": [2.55, 2.72, 2.79, 2.82, 2.82, 2.82]}, "next_atom_beyond_those_A": 3.22, "Voronoi_volume_A3": 16.0, "from_the_nearest_Si_site_A": 0.6}, "emptiest_Si_site_before_it_was_emptied": {"height_A": 1.12, "neighbours_A": {"Si": [2.24, 2.44, 2.61, 2.61, 3.0, 3.0], "W": [2.46, 2.56, 2.73, 2.73]}, "next_atom_beyond_those_A": 3.58, "Voronoi_volume_A3": 14.0}, "nearest_atom_to_that_site_now_A": 1.73, "Ti_to_that_A": 2.02, "host_atoms_well_off_their_sites": 2, "over_the_lowest_form_eV": {"r²SCAN": 1.44}}, {"form": "E", "Ti": {"height_A": 0.01, "neighbours_A": {"Si": [2.53, 2.65, 2.67, 2.69, 2.71], "W": [2.69, 2.72, 3.01, 3.02]}, "next_atom_beyond_those_A": 3.46, "Voronoi_volume_A3": 17.1, "from_the_nearest_Si_site_A": 1.36, "Bader_charge_e": 1.35}, "emptiest_Si_site_before_it_was_emptied": {"height_A": 2.76, "neighbours_A": {"W": [2.6, 2.6, 2.61, 2.63, 2.76], "Si": [2.6, 2.65, 2.65, 2.66, 2.74, 3.0, 3.0, 3.23, 3.23]}, "next_atom_beyond_those_A": 4.11, "Voronoi_volume_A3": 13.7}, "nearest_atom_to_that_site_now_A": 2.46, "Ti_to_that_A": 4.0, "host_atoms_well_off_their_sites": 1, "over_the_lowest_form_eV": {"r²SCAN": 1.96}}, {"form": "F", "Ti": {"height_A": 0.01, "neighbours_A": {"Si": [2.53, 2.66, 2.66, 2.66, 2.67], "W": [2.66, 2.67]}, "next_atom_beyond_those_A": 3.08, "Voronoi_volume_A3": 17.1, "from_the_nearest_Si_site_A": 1.41, "Bader_charge_e": 1.33}, "emptiest_Si_site_before_it_was_emptied": {"height_A": 3.56, "neighbours_A": {"Si": [2.44, 2.56, 2.56, 2.65, 2.65], "W": [2.55, 2.6, 2.6, 2.62, 2.63]}, "next_atom_beyond_those_A": 3.15, "Voronoi_volume_A3": 13.0}, "nearest_atom_to_that_site_now_A": 2.41, "Ti_to_that_A": 3.66, "host_atoms_well_off_their_sites": 1, "over_the_lowest_form_eV": {"r²SCAN": 2.23}}, {"form": "G", "Ti": {"height_A": 1.25, "neighbours_A": {"Si": [2.37, 2.41, 2.65, 2.65, 2.85, 2.85], "W": [2.46, 2.61, 2.82, 2.82]}, "next_atom_beyond_those_A": 3.72, "Voronoi_volume_A3": 14.2, "from_the_nearest_Si_site_A": 0.16, "Bader_charge_e": 1.17}, "emptiest_Si_site_before_it_was_emptied": {"height_A": 1.12, "neighbours_A": {"Si": [2.24, 2.44, 2.61, 2.61, 3.0, 3.0], "W": [2.46, 2.56, 2.73, 2.73]}, "next_atom_beyond_those_A": 3.58, "Voronoi_volume_A3": 14.0}, "nearest_atom_to_that_site_now_A": 1.58, "Ti_to_that_A": 5.02, "over_the_lowest_form_eV": {"r²SCAN": 2.36}}, {"form": "H", "Ti": {"height_A": 0.33, "neighbours_A": {"Si": [2.45], "W": [2.61, 2.61, 2.62]}, "next_atom_beyond_those_A": 2.92, "Voronoi_volume_A3": 17.2, "from_the_nearest_Si_site_A": 0.87, "Bader_charge_e": 1.24}, "emptiest_Si_site_before_it_was_emptied": {"height_A": 1.12, "neighbours_A": {"Si": [2.24, 2.44, 2.61, 2.61, 3.0, 3.0], "W": [2.46, 2.56, 2.73, 2.73]}, "next_atom_beyond_those_A": 3.58, "Voronoi_volume_A3": 14.0}, "nearest_atom_to_that_site_now_A": 1.68, "Ti_to_that_A": 4.41, "host_atoms_well_off_their_sites": 1, "over_the_lowest_form_eV": {"r²SCAN": 2.8}}], "main_hops": [{"hop": 1, "between_forms": ["C", "D"], "atoms_that_move_A": [["Si", 2.23], ["Ti", 2.21], ["Si", 1.68], ["Si", 1.17]], "Ti_at_the_top": {"height_A": 0.96, "neighbours_A": {"W": [2.45, 2.69], "Si": [2.47, 2.65, 2.68, 2.7, 2.74]}, "next_atom_beyond_those_A": 3.13, "Voronoi_volume_A3": 17.0}, "top_over_its_two_ends_eV": {"r²SCAN": [1.68, 1.18]}, "top_over_the_lowest_form_eV": {"r²SCAN": 2.62}}, {"hop": 2, "between_forms": ["F", "E"], "atoms_that_move_A": [["Si", 2.42]], "Si_at_the_top": {"height_A": 2.81, "neighbours_A": {"W": [2.4, 2.42], "Si": [2.48, 2.69, 2.89]}, "next_atom_beyond_those_A": 3.01, "Voronoi_volume_A3": 17.9, "Bader_charge_e": 0.04}, "top_over_its_two_ends_eV": {"r²SCAN": [0.4, 0.67]}, "top_over_the_lowest_form_eV": {"r²SCAN": 2.63}}, {"hop": 3, "between_forms": ["B", "H"], "atoms_that_move_A": [["Ti", 3.47], ["Si", 2.26], ["Si", 1.88]], "Ti_at_the_top": {"height_A": 0.04, "neighbours_A": {"W": [2.5, 2.51, 2.54, 2.6], "Si": [2.53]}, "next_atom_beyond_those_A": 3.23, "Voronoi_volume_A3": 17.4, "Bader_charge_e": 1.12}, "top_over_its_two_ends_eV": {"r²SCAN": [2.85, 0.57]}, "top_over_the_lowest_form_eV": {"r²SCAN": 3.37}}, {"hop": 4, "between_forms": ["H", "G"], "atoms_that_move_A": [["Si", 2.34], ["Ti", 0.96]], "Ti_at_the_top": {"height_A": 1.25, "neighbours_A": {"Si": [2.27, 2.43, 2.59, 2.62, 3.0, 3.01], "W": [2.36, 2.63, 2.75, 2.99]}, "next_atom_beyond_those_A": 3.58, "Voronoi_volume_A3": 14.3, "Bader_charge_e": 1.06}, "top_over_its_two_ends_eV": {"r²SCAN": [1.22, 1.66]}, "top_over_the_lowest_form_eV": {"r²SCAN": 4.02}}], "lowest_route_along_[1-10]": {"hops_in_a_repeat": 11, "repeat_A": {"[1-10]": 4.54, "[11-1]": 0.0}, "highest_hop": 2, "migration_barrier_eV": {"r²SCAN": 2.63, "PBEsol": 2.67, "RPBE": 2.39}}, "lowest_route_along_[11-1]": {"hops_in_a_repeat": 11, "repeat_A": {"[1-10]": 0.0, "[11-1]": 4.52}, "highest_hop": 4, "migration_barrier_eV": {"r²SCAN": 4.02, "PBEsol": 3.81, "RPBE": 3.73}}}], "result": {"in the perfect crystal": {"migration_barrier_eV": {"r²SCAN": 1.25, "PBEsol": 1.24, "RPBE": 1.17}}, "along [1-10]": {"migration_barrier_eV": {"r²SCAN": 2.63, "PBEsol": 2.67, "RPBE": 2.39}}, "along [11-1]": {"migration_barrier_eV": {"r²SCAN": 4.02, "PBEsol": 3.81, "RPBE": 3.73}}, "segregation_energy_eV_negative_if_bound": {"r²SCAN": -2.42, "PBEsol": -2.54, "RPBE": -2.25}, "easiest_top_over_the_lowest_state_in_the_perfect_crystal_eV": {"r²SCAN": 0.21, "PBEsol": 0.14, "RPBE": 0.15}, "easiest_direction_less_the_perfect_crystal_eV": {"r²SCAN": 1.38, "PBEsol": 1.44, "RPBE": 1.22}, "agreement": "The methods agree on the sign. In r²SCAN, PBEsol and RPBE the migration barrier is higher along the boundary. They span 0.22 eV, or 15% of the largest.", "with_the_segregation_energy_counted": {"about": "That difference plus the segregation energy is the change in the activation energy of the flux that this defect carries, while it's dilute and in equilibrium with the perfect crystal. A strongly bound one soon fills its sites, and then gains less. Another defect may carry more.", "easiest_direction_less_the_perfect_crystal_eV": {"r²SCAN": -1.04, "PBEsol": -1.1, "RPBE": -1.03}, "agreement": "The methods agree on the sign. In r²SCAN, PBEsol and RPBE that flux has a lower activation energy along the boundary. They span 0.07 eV, or 6% of the largest."}, "second_code": "On the same structures and the relaxations' k-points, r²SCAN gives the easiest route a migration barrier of 2.63 eV in our DFT code and 2.62 eV in VASP, 1% apart.", "log10_rates": {"about": "The common logarithm of (kT/h) exp(−E/kT), per second, with that migration barrier as E. The prefactor is assumed, and entropies and correlation are left out, so it may be off by a few powers of ten. It's for a defect that is already there.", "at_100_C": {"easiest direction": {"r²SCAN": -22.6, "PBEsol": -23.2, "RPBE": -19.4, "spread": 3.8}, "perfect crystal": {"r²SCAN": -4.0, "PBEsol": -3.9, "RPBE": -2.9, "spread": 1.1}}, "at_400_C": {"easiest direction": {"r²SCAN": -6.5, "PBEsol": -6.8, "RPBE": -4.7, "spread": 2.1}, "perfect crystal": {"r²SCAN": 3.8, "PBEsol": 3.9, "RPBE": 4.4, "spread": 0.6}}}}, "structures": {"of": "Ti in place of Si, with one Si vacancy, at the boundary, relaxed in r²SCAN", "cell_A": [[9.0838, 0.0, 0.0], [4.5419, 9.0292, 0.0], [0.0, 0.0, 28.2656]], "boundary_at_z_A": 14.13, "symbols": "W W W W Si Si Si Si Si Si Si Si Si Si Si Si Si Si Si Si W W W W W W W W W W W W W W W W W W W W W W W W W W W W W W W W W W W W W W W W W W W W W W W W W W W W Si Si Si Si Si Si Si Si Si Si Si Si Si Si Si Si Si Si Si Si Si Si Si Si Si Si Si Si Si Si Si Si Si Si Si Si Si Si Si Si Si Si Si Si Si Si Si Si Si Si Si Si Si Si Si Si Si Si Si Si Si Si Si Si Si Si Si Si Si Si Si Si Si Si Si Si Si Si Si Si Si Si Si Si Si Si Si Si Si Si Si Si Si Si Ti", "lowest_form_A": [[1.14, 0.5, 0.0], [5.68, 0.5, 0.0], [5.68, 5.01, 0.0], [10.22, 5.01, 0.0], [3.41, 3.99, 1.12], [1.14, 2.72, 1.34], [1.14, 2.72, 26.92], [3.41, 3.99, 27.15], [7.95, 3.99, 1.12], [5.68, 2.72, 1.34], [5.68, 2.72, 26.92], [7.95, 3.99, 27.15], [7.95, 8.51, 1.12], [5.68, 7.23, 1.34], [5.68, 7.23, 26.92], [7.95, 8.51, 27.15], [12.49, 8.51, 1.12], [10.22, 7.23, 1.34], [10.22, 7.23, 26.92], [12.49, 8.51, 27.15], [3.41, 1.68, 2.22], [1.14, 2.81, 4.11], [3.4, 3.95, 6.12], [1.14, 0.56, 8.04], [3.4, 1.7, 10.04], [1.13, 2.8, 11.97], [3.56, 3.9, 14.13], [1.14, 2.8, 16.3], [3.4, 1.7, 18.22], [1.13, 0.56, 20.22], [3.4, 3.95, 22.14], [1.14, 2.81, 24.15], [3.41, 1.68, 26.05], [7.95, 1.68, 2.22], [5.68, 2.81, 4.11], [7.95, 3.95, 6.12], [5.68, 0.56, 8.06], [7.95, 1.7, 10.04], [5.68, 2.83, 11.93], [7.79, 3.9, 14.13], [5.68, 2.83, 16.33], [7.95, 1.7, 18.22], [5.68, 0.56, 20.2], [7.95, 3.95, 22.14], [5.68, 2.81, 24.15], [7.95, 1.68, 26.05], [7.95, 6.19, 2.22], [5.68, 7.32, 4.11], [7.95, 8.46, 6.12], [5.68, 5.08, 8.04], [7.94, 6.21, 10.05], [5.68, 7.32, 11.92], [7.87, 8.44, 14.13], [5.68, 7.32, 16.35], [7.94, 6.21, 18.21], [5.68, 5.08, 20.23], [7.95, 8.46, 22.14], [5.68, 7.32, 24.16], [7.95, 6.19, 26.05], [12.49, 6.19, 2.22], [10.22, 7.32, 4.11], [12.49, 8.46, 6.12], [10.22, 5.08, 8.07], [12.49, 6.21, 10.05], [10.22, 7.39, 11.89], [12.56, 8.44, 14.13], [10.22, 7.39, 16.38], [12.49, 6.21, 18.21], [10.22, 5.08, 20.19], [12.49, 8.46, 22.14], [10.22, 7.32, 24.15], [12.49, 6.19, 26.05], [1.14, 0.54, 2.78], [3.4, 3.94, 3.57], [3.41, 1.68, 4.78], [1.14, 0.55, 5.44], [1.14, 2.82, 6.75], [3.4, 1.68, 7.44], [3.4, 3.96, 8.76], [1.13, 2.84, 9.43], [1.14, 0.57, 10.61], [5.68, 5.02, 13.0], [1.13, 0.48, 13.01], [1.13, 0.48, 15.26], [3.47, 1.69, 15.51], [3.37, 3.96, 16.83], [1.13, 0.57, 17.66], [1.13, 2.84, 18.84], [3.4, 3.96, 19.51], [3.4, 1.68, 20.83], [1.14, 2.82, 21.52], [1.14, 0.55, 22.82], [3.41, 1.68, 23.49], [3.4, 3.94, 24.7], [1.14, 0.54, 25.49], [5.68, 0.54, 2.78], [7.95, 3.94, 3.57], [7.95, 1.68, 4.78], [5.68, 0.55, 5.46], [5.68, 2.82, 6.74], [7.95, 1.68, 7.44], [7.95, 3.96, 8.76], [5.68, 2.8, 9.39], [5.68, 0.6, 10.78], [7.98, 3.96, 11.44], [7.88, 1.69, 12.75], [3.47, 1.69, 12.75], [10.22, 6.93, 14.13], [7.88, 1.69, 15.51], [7.98, 3.96, 16.83], [5.68, 0.59, 17.49], [5.68, 2.8, 18.88], [7.95, 3.96, 19.51], [7.95, 1.68, 20.83], [5.68, 2.82, 21.52], [5.68, 0.55, 22.81], [7.95, 1.68, 23.49], [7.95, 3.94, 24.7], [5.68, 0.54, 25.49], [5.68, 5.06, 2.78], [7.95, 8.46, 3.57], [7.95, 6.2, 4.78], [5.68, 5.06, 5.44], [5.68, 7.34, 6.74], [7.95, 6.2, 7.44], [7.96, 8.48, 8.75], [5.68, 7.34, 9.4], [5.68, 5.05, 10.59], [7.96, 8.48, 11.41], [7.94, 6.22, 12.77], [5.68, 5.02, 15.26], [7.94, 6.22, 15.49], [7.96, 8.48, 16.85], [5.68, 5.05, 17.68], [5.68, 7.34, 18.87], [7.95, 8.48, 19.51], [7.95, 6.2, 20.83], [5.68, 7.34, 21.52], [5.68, 5.06, 22.82], [7.95, 6.2, 23.49], [7.95, 8.46, 24.7], [5.68, 5.06, 25.49], [10.22, 5.06, 2.78], [12.49, 8.46, 3.57], [12.49, 6.2, 4.78], [10.22, 5.06, 5.46], [10.22, 7.34, 6.74], [12.49, 6.2, 7.44], [12.48, 8.48, 8.75], [10.22, 7.32, 9.36], [10.22, 5.12, 10.8], [12.48, 8.48, 11.41], [12.5, 6.22, 12.77], [3.37, 3.96, 11.44], [10.22, 4.36, 14.13], [12.5, 6.22, 15.5], [12.48, 8.48, 16.85], [10.22, 5.12, 17.47], [10.22, 7.32, 18.91], [12.48, 8.48, 19.51], [12.49, 6.2, 20.83], [10.22, 7.34, 21.53], [10.22, 5.06, 22.81], [12.49, 6.2, 23.49], [12.49, 8.46, 24.7], [10.22, 5.06, 25.48], [5.68, 0.95, 14.13]], "top_of_the_easiest_route_A": [[1.14, 0.5, 0.0], [5.68, 0.5, 0.0], [5.68, 5.01, 0.0], [10.22, 5.01, 0.0], [3.41, 3.99, 1.12], [1.14, 2.72, 1.34], [1.14, 2.72, 26.92], [3.41, 3.99, 27.15], [7.95, 3.99, 1.12], [5.68, 2.72, 1.34], [5.68, 2.72, 26.92], [7.95, 3.99, 27.15], [7.95, 8.51, 1.12], [5.68, 7.23, 1.34], [5.68, 7.23, 26.92], [7.95, 8.51, 27.15], [12.49, 8.51, 1.12], [10.22, 7.23, 1.34], [10.22, 7.23, 26.92], [12.49, 8.51, 27.15], [3.41, 1.68, 2.2], [1.14, 2.81, 4.08], [3.41, 3.95, 6.09], [1.14, 0.56, 7.97], [3.46, 1.74, 9.98], [1.14, 2.85, 11.91], [3.38, 3.98, 14.15], [1.14, 2.85, 16.36], [3.4, 1.69, 18.24], [1.14, 0.56, 20.23], [3.41, 3.94, 22.17], [1.14, 2.8, 24.17], [3.41, 1.68, 26.06], [7.95, 1.68, 2.2], [5.68, 2.81, 4.09], [7.94, 3.95, 6.09], [5.68, 0.55, 8.01], [7.89, 1.71, 10.01], [5.68, 2.78, 11.91], [7.98, 3.98, 14.14], [5.68, 2.8, 16.37], [7.95, 1.69, 18.24], [5.68, 0.55, 20.25], [7.95, 3.94, 22.16], [5.68, 2.8, 24.17], [7.95, 1.68, 26.06], [7.95, 6.2, 2.2], [5.68, 7.32, 4.09], [7.96, 8.46, 6.1], [5.67, 5.08, 8.01], [7.94, 6.18, 10.0], [5.64, 7.2, 11.91], [8.07, 8.48, 14.16], [5.68, 7.26, 16.41], [7.95, 6.21, 18.25], [5.68, 5.07, 20.25], [7.95, 8.45, 22.17], [5.68, 7.32, 24.17], [7.95, 6.19, 26.06], [12.49, 6.2, 2.2], [10.22, 7.32, 4.09], [12.48, 8.46, 6.1], [10.22, 5.06, 8.02], [12.48, 6.2, 10.0], [10.28, 7.28, 11.93], [12.37, 8.48, 14.15], [10.22, 7.32, 16.36], [12.49, 6.21, 18.25], [10.22, 5.07, 20.24], [12.49, 8.45, 22.17], [10.22, 7.32, 24.17], [12.49, 6.19, 26.06], [1.14, 0.54, 2.77], [3.4, 3.94, 3.55], [3.4, 1.68, 4.76], [1.14, 0.56, 5.44], [1.13, 2.82, 6.73], [3.4, 1.68, 7.4], [3.39, 3.96, 8.69], [1.12, 2.69, 9.39], [3.41, 3.95, 11.34], [3.41, 1.77, 12.75], [1.14, -1.17, 14.15], [3.38, 1.72, 15.54], [3.41, 3.96, 16.9], [1.13, 0.57, 17.52], [1.13, 2.79, 18.91], [3.41, 3.95, 19.56], [3.41, 1.67, 20.86], [1.14, 2.81, 21.55], [1.14, 0.54, 22.84], [3.41, 1.68, 23.51], [3.41, 3.94, 24.71], [1.14, 0.54, 25.5], [5.68, 0.54, 2.77], [7.95, 3.94, 3.55], [7.95, 1.69, 4.76], [5.68, 0.55, 5.42], [5.68, 2.82, 6.72], [7.95, 1.69, 7.41], [7.96, 3.96, 8.72], [5.7, 2.81, 9.36], [5.64, 0.52, 10.57], [7.95, 3.95, 11.36], [8.02, 1.7, 12.66], [5.65, 0.46, 12.96], [5.69, 0.51, 15.26], [7.97, 1.73, 15.52], [7.94, 3.95, 16.89], [5.68, 0.54, 17.69], [5.68, 2.81, 18.9], [7.95, 3.95, 19.55], [7.95, 1.67, 20.86], [5.68, 2.81, 21.55], [5.68, 0.54, 22.85], [7.95, 1.68, 23.51], [7.95, 3.94, 24.71], [5.68, 0.54, 25.51], [5.68, 5.06, 2.77], [7.95, 8.46, 3.56], [7.95, 6.2, 4.76], [5.68, 5.06, 5.42], [5.68, 7.33, 6.72], [7.94, 6.21, 7.41], [7.92, 8.49, 8.78], [5.68, 7.39, 9.38], [5.67, 5.06, 10.58], [7.17, 8.94, 11.32], [8.02, 6.32, 12.69], [5.7, 4.96, 13.0], [5.68, 4.98, 15.25], [7.99, 6.25, 15.47], [7.93, 8.47, 16.88], [5.68, 5.07, 17.68], [5.68, 7.33, 18.96], [7.94, 8.47, 19.54], [7.95, 6.19, 20.86], [5.68, 7.33, 21.56], [5.68, 5.05, 22.85], [7.95, 6.19, 23.51], [7.95, 8.45, 24.71], [5.68, 5.05, 25.5], [10.22, 5.06, 2.77], [12.49, 8.46, 3.56], [12.49, 6.2, 4.76], [10.22, 5.06, 5.42], [10.22, 7.33, 6.73], [12.49, 6.21, 7.42], [12.54, 8.5, 8.75], [10.18, 7.33, 9.39], [10.22, 5.04, 10.56], [12.59, 8.5, 11.33], [12.43, 6.26, 12.77], [10.22, 4.99, 12.99], [10.21, 5.02, 15.24], [12.45, 6.26, 15.48], [12.5, 8.48, 16.89], [10.22, 5.07, 17.69], [10.22, 7.32, 18.9], [12.49, 8.47, 19.55], [12.49, 6.19, 20.86], [10.22, 7.33, 21.55], [10.22, 5.05, 22.85], [12.49, 6.19, 23.51], [12.49, 8.45, 24.71], [10.22, 5.05, 25.5], [1.14, 1.37, 14.12]]}, "run_times": ["search for forms and paths on the learned potential PET-MAD, 4 runs (167 atoms): 44 to 1,565 s each on 16 vCPUs (AMD EPYC, AMD EPYC 9755).", "r²SCAN relaxations of forms, paths and saddles in our DFT code, 19 runs (167 atoms): 11 to 147 s each on one H100.", "force constants on the learned potential PET-MAD, from which DFT's optimiser starts, 16 runs (167 atoms): 51 to 277 s each on 8 vCPUs (AMD EPYC, AMD EPYC 9755, Intel Xeon).", "search for forms and paths on the learned potential PET-MAD, 22 runs (80 to 167 atoms): 1 to 209 s each on 8 vCPUs (AMD EPYC, AMD EPYC 9755, Intel Xeon).", "r²SCAN single point, with a search for lower electronic states, in our DFT code, 13 runs (167 to 168 atoms): 34 to 75 s each on one H100.", "PBEsol stresses of the perfect crystal, for its lattice, in our DFT code (3 atoms): 22 s on 16 vCPUs (AMD EPYC).", "PBEsol single point, with a search for lower electronic states, in our DFT code, 4 runs (167 atoms): 20 to 30 s each on one H100.", "RPBE stresses of the perfect crystal, for its lattice, in our DFT code (3 atoms): 25 s on 16 vCPUs (AMD EPYC).", "RPBE single point, with a search for lower electronic states, in our DFT code, 4 runs (167 atoms): 21 to 29 s each on one H100.", "PBEsol single point, with a search for lower electronic states, in our DFT code (168 atoms): 23 s on one H200.", "RPBE single point, with a search for lower electronic states, in our DFT code (168 atoms): 29 s on one H200.", "r²SCAN relaxations of forms, paths and saddles in our DFT code, 3 runs (80 atoms): 167 to 348 s each on 8 vCPUs (AMD EPYC, AMD EPYC 9755).", "r²SCAN single point, with a search for lower electronic states, in our DFT code, 5 runs (80 to 81 atoms): 243 to 375 s each on 8 vCPUs (AMD EPYC, AMD EPYC 9755).", "PBEsol single point, with a search for lower electronic states, in our DFT code, 3 runs (80 to 81 atoms): 87 to 138 s each on 8 vCPUs (AMD EPYC, AMD EPYC 9755).", "RPBE single point, with a search for lower electronic states, in our DFT code, 3 runs (80 to 81 atoms): 119 to 172 s each on 8 vCPUs (AMD EPYC, AMD EPYC 9755, Intel Xeon 6975P-C)."]}